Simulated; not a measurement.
{"material": "P4/mmm NbRu(111) on P-3m1 CaZn₂As₂(10-11)", "family": "metals on semiconductors and insulators", "design": {"substrate": "CaZn2As2", "film": "NbRu", "fit": 1}, "method": "One abrupt interface between two stoichiometric slabs in vacuum, at 0 K, with the film strained to the substrate. Indices are on the axes of each space group's standard setting. Each crystal was relaxed beforehand in r²SCAN+rVV10 in VASP. The learned potential PET-MAD ranked its faces and endings, and with D3 chose the arrangement, and but for magnetic metals and some other magnets set the film's thinning and inner displacements and each slab's far face, which DFT holds as they are. r²SCAN+rVV10 in our DFT code (PAW, 480 eV, dipole correction) relaxed up to 6 Å on each side of the interface, and the same atoms of each slab alone, for up to three pairs of endings. The values are those of the pair with the highest work of separation less the cost of its two cuts, which is the potential's less what the bare slabs gain in DFT. Band edges are those of the unstrained bulk crystals in HSE06, plus any spin–orbit shift from r²SCAN in VASP, lined up by the atoms' potentials in each slab's middle, and followed to the interface along any field there.", "check_against_measurements": {"summary": "The barriers were compared with published measurements on 249 pairs, whatever face was measured and with a pair's two barriers related by its measured gap, and were 0.45 eV off for electrons and 0.53 for holes (root mean square), with the largest misses on wide gaps. Their differences between two substrates under one metal beat predicting none, though for electrons only narrowly without the gaps of over 5 eV, but those between two metals on one substrate didn't: they were 0.44 eV off against 0.38, though 70% of those measured at 0.2 eV or more had the right sign. The works were compared with those of 62 pairs, mostly from liquid drops on ceramics or glass and then raised by 28% (the median by which the solid metals' calculated surface energies exceed their liquids' measured surface tensions), and were 0.76 J/m² too high on average, most of all on nitrides, SiC and diamond, and their differences were worse than predicting none (1.04 against 0.54 J/m²). The dipole is unchecked. Where two metals' barriers were calculated to differ by 0.65 eV or more, the measured difference was typically a third of that, so a ranking of metals is the calculation's, and may not hold in real contacts. The 25 electron barriers that were calculated at 0.6 eV or less, with 1.5 eV or more for holes, were 0.5 eV too low on average. About a fifth of the library was added after this comparison: most of its magnets, ordered alloys and semimetals, every crystal of over 24 atoms, and those with Pr, Nd or a noble gas. Eleven electron barriers with those metals, seven of them Cr's, were then 0.77 eV off, or 0.43 without Cr on BN, which was 2.2 eV too low. Three more were stopped unfinished.", "properties": {"electron barrier": {"bar": "missed, with an error in a change of substrate of 0.63 eV, against a bar of 0.40 and 1.31 for predicting no change", "least_change_taken_as_resolved": "0.65 eV"}, "hole barrier": {"bar": "missed, with an error in a change of substrate of 0.80 eV, against a bar of 0.40 and 1.71 for predicting no change", "least_change_taken_as_resolved": "0.8 eV"}}, "failed": {"a barrier's change between two metals on one substrate": "an error of 0.44 eV, against a bar of 0.40 and 0.38 for predicting no change", "work of separation": "an error in a change of 1.04 J/m², against a bar of 0.45 and 0.54 for predicting no change"}}, "known_limit": "Against measurements of liquid metals on crystals with a gap, this method's works of separation did worse than predicting no change. They are those of ideal, clean faces, and can be many times the measured ones, above all on diamond, SiC and nitrides.", "warnings": ["Nothing tests how far the two crystals would react in time, or whether this interface could be grown. Other faces, endings or oxygen contents can give very different values."], "caution": "Some of these results are doubtful; see the notes after them.", "substrate": {"formula": "CaZn2As2", "space_group": "P-3m1", "lattice_lengths_A": [4.134, 4.134, 6.963], "face": "(10-11)", "cells_in_the_ending": 1, "outer_planes_before_relaxing": "Zn, CaAs at 0.8 Å, As at 1.2 Å, Zn at 1.9 Å", "on_the_relaxed_bare_face": "each element's outermost atom lies at a depth of 0.0 Å for Zn, 0.1 Å for As and 0.4 Å for Ca", "hse06_gap_eV": 1.21, "r2scan_rvv10_gap_without_spin_orbit_coupling_eV": 0.89, "spin_orbit_coupling_included": true, "bare_ionisation_energy_eV": 4.0, "bare_electron_affinity_eV": 2.79}, "film": {"formula": "NbRu", "space_group": "P4/mmm", "lattice_lengths_A": [3.039, 3.039, 3.399], "face": "(111)", "cells_in_the_ending": 1, "outer_planes_before_relaxing": "Ru, Nb at 0.9 Å, Ru at 1.8 Å, Nb at 2.7 Å", "on_the_relaxed_bare_face": "each element's outermost atom lies at a depth of 0.0 Å for Ru and 0.5 Å for Nb", "note": "The lattice lengths are the unstrained crystal's, and the bare levels the strained film's.", "bare_work_function_eV": 4.57}, "fit": "4 cells of NbRu(111) on 2 of CaZn₂As₂(10-11), with [1-10] along [1-210], in 64.7 Å² and 126 atoms; the film is strained by −2.6% and −3.8% in the plane and +4.8% along its normal", "values": {"electron_barrier_eV": 0.87, "hole_barrier_eV": 0.35, "work_of_separation_J_per_m2": 2.59, "shortest_distance_across_A": 2.58, "interface_dipole_eV": 0.91}, "standard_errors": {}, "definitions": {"electron_barrier_eV": "The substrate's conduction edge less the Fermi level.", "hole_barrier_eV": "The Fermi level less the substrate's valence edge.", "work_of_separation_J_per_m2": "The energy to part the interface into two relaxed slabs, with the film still strained.", "shortest_distance_across_A": "The shortest distance between an atom of the substrate and one of the film.", "interface_dipole_eV": "How far joining raises the film's levels against the substrate's, from where a common vacuum level puts them."}, "search": ["the learned potential PET-MAD, with D3's dispersion, relaxed 32 placings of 2 pairs of endings, and has a work of separation of 2.58 J/m² for this one", "CaZn₂As₂ ends, before relaxing and in one cell of its face, in Zn, CaAs at 0.8 Å, As at 1.2 Å, Zn at 1.9 Å", "NbRu ends, before relaxing and in one cell of its face, in Ru, Nb at 0.9 Å, Ru at 1.8 Å, Nb at 2.7 Å"], "other_endings": ["in the same DFT with NbRu ending in Nb, Ru at 0.9 Å, Nb at 1.8 Å, Ru at 2.7 Å, which ranks 0.40 J/m² behind: electron barrier 0.67 eV, hole barrier 0.54 eV, dipole −0.30 eV and work of separation 2.12 J/m², with a bare work function of 3.16 eV for NbRu and Ru–Zn nearest across (its joined cell's furthest atom, of Zn, moved 1.25 Å; less sure, for a rearranged joined cell)"], "bonding": "shortest distance across 2.58 Å (Ru–As, the film's atom first); contacts within 1.17 times their covalent radii and 0.7 Å of both atoms' shortest: Ru–As 6.2 per nm² at 2.58–2.71 Å, Ru–Zn 12.4 per nm² at 2.60–2.80 Å, Nb–As 6.2 per nm² at 2.80–3.13 Å, Nb–Zn 9.3 per nm² at 2.80–3.04 Å, Ru–Ca 3.1 per nm² at 2.93 Å, Nb–Ca 3.1 per nm² at 3.30 Å", "structure": {"cell_A": [[4.134, 0.0, 0.0], [0.0, 15.658, 0.0], [0.0, 0.0, 48.0]], "symbols": "Zn As Ca As Zn Zn As Ca As Zn Zn As Ca As Zn Zn As Ca As Zn Zn As Ca As Zn Zn As Ca As Zn Zn As Ca As Zn Zn As Ca As Zn Zn As Ca As Zn Zn As Ca As Zn Zn As Ca As Zn Zn As Ca As Zn Zn As Ca As Zn Zn As Ca As Zn Nb Ru Nb Ru Nb Ru Nb Ru Nb Ru Nb Ru Nb Ru Nb Ru Nb Ru Nb Ru Nb Ru Nb Ru Nb Ru Nb Ru Nb Ru Nb Ru Nb Ru Nb Ru Nb Ru Nb Ru Nb Ru Nb Ru Nb Ru Nb Ru Nb Ru Nb Ru Nb Ru Nb Ru", "substrate_atoms": 70, "positions_from_the_learned_potential_A": [[4.13, 2.44, 7.21], [2.06, 3.7, 7.33], [4.12, 5.82, 7.65], [4.12, 0.1, 7.77], [2.06, 1.23, 8.68], [2.07, 4.06, 9.83], [4.13, 5.31, 10.56], [2.06, 7.47, 10.8], [2.06, 1.79, 11.08], [0.0, 3.03, 11.74], [4.13, 5.73, 13.04], [2.07, 6.96, 13.74], [2.07, 1.28, 13.98], [4.13, 3.43, 14.22], [2.07, 4.66, 14.93], [2.07, 7.37, 16.22], [2.07, 0.77, 16.93], [0.0, 2.92, 17.17], [2.07, 5.07, 17.4], [0.0, 6.3, 18.11], [2.07, 1.18, 19.4], [0.0, 2.41, 20.11], [2.07, 4.56, 20.35], [4.13, 6.7, 20.59], [0.0, 0.11, 21.29], [4.13, 2.81, 22.59], [2.08, 4.03, 23.34], [0.03, 6.17, 23.55], [4.1, 0.49, 23.74], [2.02, 1.7, 24.42], [2.2, 4.53, 25.8], [0.09, 5.81, 26.57], [4.01, 0.04, 26.62], [2.18, 2.19, 26.88], [0.95, 3.97, 28.02], [2.06, 10.27, 7.21], [4.13, 11.53, 7.33], [2.06, 13.65, 7.65], [2.06, 7.93, 7.77], [4.13, 9.06, 8.68], [0.0, 11.89, 9.83], [2.06, 13.14, 10.56], [4.13, 15.3, 10.8], [4.13, 9.62, 11.08], [2.07, 10.85, 11.74], [2.07, 13.56, 13.04], [0.0, 14.79, 13.74], [0.0, 9.11, 13.98], [2.07, 11.26, 14.22], [0.0, 12.49, 14.93], [4.13, 15.2, 16.22], [0.0, 8.6, 16.93], [2.07, 10.75, 17.17], [4.13, 12.9, 17.4], [2.07, 14.13, 18.11], [4.13, 9.0, 19.4], [2.07, 10.24, 20.11], [-0.0, 12.38, 20.35], [2.07, 14.53, 20.59], [2.07, 7.94, 21.29], [2.07, 10.64, 22.59], [4.12, 11.86, 23.33], [2.04, 14.0, 23.55], [2.1, 8.32, 23.74], [0.05, 9.53, 24.42], [4.01, 12.36, 25.79], [1.99, 13.64, 26.57], [2.2, 7.88, 26.63], [4.03, 10.02, 26.87], [1.12, 11.81, 28.02], [1.03, 14.83, 40.79], [1.03, 1.82, 39.93], [3.09, 0.51, 39.16], [3.09, 3.11, 38.18], [1.03, 1.73, 37.16], [3.09, 0.38, 36.27], [3.09, 2.93, 35.27], [1.03, 1.53, 34.32], [3.1, 0.17, 33.43], [3.1, 2.74, 32.37], [1.03, 1.43, 31.51], [3.11, 0.08, 30.65], [3.08, 2.69, 29.47], [0.98, 1.36, 28.94], [1.03, 7.0, 40.79], [1.03, 9.64, 39.93], [3.09, 8.33, 39.16], [3.09, 10.94, 38.18], [1.03, 9.56, 37.16], [3.09, 8.21, 36.27], [3.09, 10.76, 35.27], [1.03, 9.36, 34.32], [3.09, 8.0, 33.43], [3.1, 10.57, 32.37], [1.03, 9.26, 31.51], [3.09, 7.91, 30.64], [3.12, 10.52, 29.46], [1.08, 9.19, 28.94], [3.1, 3.09, 40.79], [3.09, 5.73, 39.93], [1.03, 4.42, 39.16], [1.03, 7.03, 38.18], [3.09, 5.64, 37.16], [1.03, 4.3, 36.27], [1.03, 6.85, 35.27], [3.09, 5.45, 34.32], [1.03, 4.09, 33.44], [1.03, 6.63, 32.35], [3.09, 5.36, 31.48], [1.02, 4.03, 30.65], [0.99, 6.68, 29.44], [3.05, 5.31, 28.92], [3.1, 10.92, 40.79], [3.09, 13.56, 39.93], [1.03, 12.25, 39.16], [1.03, 14.86, 38.18], [3.09, 13.47, 37.16], [1.03, 12.13, 36.27], [1.03, 14.68, 35.27], [3.09, 13.28, 34.32], [1.03, 11.91, 33.44], [1.03, 14.45, 32.35], [3.1, 13.18, 31.48], [1.04, 11.85, 30.65], [1.08, 14.51, 29.44], [3.16, 13.14, 28.92]], "relaxed_positions_A": [[4.13, 2.44, 7.21], [2.06, 3.7, 7.33], [4.12, 5.82, 7.65], [4.12, 0.1, 7.77], [2.06, 1.23, 8.68], [2.07, 4.06, 9.83], [4.13, 5.31, 10.56], [2.06, 7.47, 10.8], [2.06, 1.79, 11.08], [0.0, 3.03, 11.74], [4.13, 5.73, 13.04], [2.07, 6.96, 13.74], [2.07, 1.28, 13.98], [4.13, 3.43, 14.22], [2.07, 4.66, 14.93], [2.07, 7.37, 16.22], [2.07, 0.77, 16.93], [0.0, 2.92, 17.17], [2.07, 5.07, 17.4], [0.0, 6.3, 18.11], [2.07, 1.18, 19.4], [0.0, 2.41, 20.11], [2.07, 4.56, 20.35], [4.13, 6.7, 20.59], [0.0, 0.11, 21.29], [4.13, 2.81, 22.59], [2.07, 4.02, 23.33], [0.02, 6.17, 23.58], [4.1, 0.5, 23.73], [2.02, 1.72, 24.45], [2.14, 4.54, 25.81], [0.03, 5.83, 26.63], [4.05, 0.08, 26.61], [2.19, 2.23, 26.92], [0.94, 4.02, 28.07], [2.06, 10.27, 7.21], [4.13, 11.53, 7.33], [2.06, 13.65, 7.65], [2.06, 7.93, 7.77], [4.13, 9.06, 8.68], [0.0, 11.89, 9.83], [2.06, 13.14, 10.56], [4.13, 15.3, 10.8], [4.13, 9.62, 11.08], [2.07, 10.85, 11.74], [2.07, 13.56, 13.04], [0.0, 14.79, 13.74], [0.0, 9.11, 13.98], [2.07, 11.26, 14.22], [0.0, 12.49, 14.93], [4.13, 15.2, 16.22], [0.0, 8.6, 16.93], [2.07, 10.75, 17.17], [4.13, 12.9, 17.4], [2.07, 14.13, 18.11], [4.13, 9.0, 19.4], [2.07, 10.24, 20.11], [0.0, 12.38, 20.35], [2.07, 14.53, 20.59], [2.07, 7.94, 21.29], [2.07, 10.64, 22.59], [4.13, 11.85, 23.33], [2.05, 14.0, 23.58], [2.1, 8.33, 23.73], [0.04, 9.55, 24.45], [4.06, 12.37, 25.81], [2.04, 13.66, 26.63], [2.15, 7.91, 26.61], [4.01, 10.06, 26.92], [1.13, 11.85, 28.07], [1.03, 14.99, 40.88], [1.03, 1.97, 40.02], [3.1, 0.66, 39.26], [3.1, 3.27, 38.27], [1.03, 1.89, 37.25], [3.1, 0.54, 36.36], [3.1, 3.09, 35.36], [1.03, 1.69, 34.41], [3.09, 0.25, 33.51], [3.1, 2.78, 32.49], [1.02, 1.47, 31.6], [3.1, 0.14, 30.73], [3.06, 2.74, 29.54], [0.94, 1.39, 29.03], [1.03, 7.16, 40.88], [1.03, 9.8, 40.02], [3.1, 8.49, 39.26], [3.1, 11.1, 38.27], [1.03, 9.72, 37.25], [3.1, 8.37, 36.36], [3.1, 10.92, 35.36], [1.03, 9.52, 34.41], [3.1, 8.08, 33.51], [3.1, 10.61, 32.49], [1.04, 9.3, 31.6], [3.1, 7.96, 30.73], [3.14, 10.57, 29.53], [1.12, 9.22, 29.03], [3.1, 3.25, 40.88], [3.1, 5.89, 40.02], [1.03, 4.58, 39.26], [1.03, 7.19, 38.27], [3.1, 5.8, 37.25], [1.03, 4.46, 36.36], [1.03, 7.0, 35.36], [3.1, 5.6, 34.41], [1.03, 4.17, 33.52], [1.04, 6.68, 32.47], [3.1, 5.41, 31.57], [1.03, 4.05, 30.77], [0.99, 6.72, 29.47], [3.05, 5.32, 29.05], [3.1, 11.07, 40.88], [3.1, 13.72, 40.02], [1.03, 12.41, 39.26], [1.03, 15.01, 38.27], [3.1, 13.63, 37.25], [1.03, 12.29, 36.36], [1.03, 14.83, 35.36], [3.1, 13.43, 34.41], [1.03, 12.0, 33.52], [1.03, 14.5, 32.47], [3.1, 13.24, 31.56], [1.03, 11.88, 30.77], [1.08, 14.55, 29.47], [3.15, 13.15, 29.05]], "largest_force_eV_per_A": 0.031}, "notes_on_the_results": {"warnings": ["The joined cell has rearranged, moving an atom of Zn in CaZn₂As₂ by 1.2 Å, and another search could end elsewhere."]}, "run_times": ["structure search with the learned potential PET-MAD and D3 (126 atoms): 231 s on 16 vCPUs (AMD EPYC).", "r²SCAN+rVV10 potentials and edges of a bulk crystal in our DFT code (5 atoms): 8 s on 16 vCPUs (Intel Xeon).", "HSE06 band edges of a bulk crystal in our DFT code (5 atoms): 12 s on 16 vCPUs (Intel Xeon).", "r²SCAN+rVV10 relaxation of a slab in our DFT code, 5 runs (56 to 126 atoms): 99 to 887 s each on 16 vCPUs (AMD EPYC).", "r²SCAN+rVV10 single point of a slab in our DFT code, 5 runs (56 to 126 atoms): 87 to 281 s each on 16 vCPUs (AMD EPYC, Intel Xeon)."]}